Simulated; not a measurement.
{"material": "Pnma BaSi₂O₅(100) on F-43m BP(110)", "family": "junctions of semiconductors and insulators", "design": {"substrate": "BP", "film": "BaSi2O5", "fit": 1}, "method": "One abrupt interface between two stoichiometric slabs in vacuum, at 0 K, with the film strained to the substrate. Indices are on the axes of each space group's standard setting. Each crystal was relaxed beforehand in r²SCAN+rVV10 in VASP. The learned potential PET-MAD ranked its faces and endings, and with D3 chose the arrangement, and but for magnetic metals and some other magnets set the film's thinning and inner displacements and each slab's far face, which DFT holds as they are. r²SCAN+rVV10 in our DFT code (PAW, 480 eV, dipole correction) relaxed up to 6 Å on each side of the interface, and the same atoms of each slab alone, for up to three pairs of endings. The values are those of the pair with the highest work of separation less the cost of its two cuts, which is the potential's less what the bare slabs gain in DFT. Band edges are those of the unstrained bulk crystals in HSE06, plus any spin–orbit shift from r²SCAN in VASP, lined up by the atoms' potentials in each slab's middle, and followed to the interface along any field there.", "check_against_measurements": {"summary": "The valence offsets were compared with published measurements on 103 pairs, whatever face was measured, and the conduction offsets on 40, many of them derived from measured gaps. They were 0.91 and 0.93 eV off (root mean square). Half of the valence offsets were within 0.38 eV, but 19 missed by over 1 eV, and the worst by 3.9 eV. Sorted afterwards, those with a face that is said to be made neutral by a partly filled plane, or with a warning of a field, did no better than predicting no change, and those with a gap of over 6 eV were about 1.2 eV off. The work and the dipole are unchecked. About a fifth of the library was added after this comparison: most of its magnets, ordered alloys and semimetals, every crystal of over 24 atoms, and those with Pr, Nd or a noble gas.", "properties": {"valence offset": {"bar": "missed, with a mean error in a change of 0.92 eV, against a bar of 0.35 and 1.76 for predicting no change", "least_change_taken_as_resolved": "0.95 eV"}, "conduction offset": {"bar": "missed, with a mean error in a change of 0.70 eV, against a bar of 0.35 and 1.42 for predicting no change", "least_change_taken_as_resolved": "0.95 eV"}}}, "known_limit": "Our DFT code often warns that a k-mesh, which is shifted off Γ, lacks the crystal's symmetry. For 107 bulk crystals with that warning, the HSE06 gaps were within 0.1 eV of VASP's. Its effect on the slabs is untested.", "warnings": ["Only those faces of BaSi₂O₅ that have small cells were tried, so it may have one of lower energy.", "Nothing tests how far the two crystals would react in time, or whether this interface could be grown. Other faces, endings or oxygen contents can give very different values."], "substrate": {"formula": "BP", "space_group": "F-43m", "lattice_lengths_A": [4.527, 4.527, 4.527], "face": "(110)", "cells_in_the_ending": 1, "outer_planes_before_relaxing": "BP, BP at 1.6 Å", "on_the_relaxed_bare_face": "each element's outermost atom lies at a depth of 0.0 Å for P and 0.5 Å for B", "hse06_gap_eV": 1.95, "r2scan_rvv10_gap_without_spin_orbit_coupling_eV": 1.38, "spin_orbit_coupling_included": false, "bare_ionisation_energy_eV": 6.09, "bare_electron_affinity_eV": 4.14}, "film": {"formula": "BaSi2O5", "space_group": "Pnma", "lattice_lengths_A": [13.518, 7.658, 4.581], "face": "(100)", "cells_in_the_ending": 1, "outer_planes_before_relaxing": "Ba, O₂ at 0.6 Å, Si₂O at 1.8 Å, O₂ at 2.4 Å", "on_the_relaxed_bare_face": "each element's outermost atom lies at a depth of 0.0 Å for Ba, 0.3 Å for O and 1.5 Å for Si", "note": "The lattice lengths are the unstrained crystal's, and the bare levels the strained film's.", "hse06_gap_eV": 6.68, "r2scan_rvv10_gap_without_spin_orbit_coupling_eV": 5.45, "spin_orbit_coupling_included": true, "bare_ionisation_energy_eV": 6.35, "bare_electron_affinity_eV": -0.33}, "fit": "2 cells of BaSi₂O₅(100) on 5 of BP(110), with [001] along [001], in 72.5 Å² and 236 atoms; the film is strained by +4.5% and −1.2% in the plane and −0.9% along its normal", "values": {"valence_offset_eV": -0.67, "conduction_offset_eV": 4.06, "work_of_separation_J_per_m2": 0.29, "shortest_distance_across_A": 3.31, "interface_dipole_eV": -0.41, "alignment": "straddling (type I), with the lower conduction edge in BP and the higher valence edge in BP"}, "standard_errors": {}, "definitions": {"valence_offset_eV": "The film's valence edge less the substrate's.", "conduction_offset_eV": "The film's conduction edge less the substrate's.", "work_of_separation_J_per_m2": "The energy to part the interface into two relaxed slabs, with the film still strained.", "shortest_distance_across_A": "The shortest distance between an atom of the substrate and one of the film.", "interface_dipole_eV": "How far joining raises the film's levels against the substrate's, from where a common vacuum level puts them."}, "search": ["the learned potential PET-MAD, with D3's dispersion, relaxed 32 placings, and has a work of separation of 0.31 J/m² for this one", "BP ends, before relaxing and in one cell of its face, in BP, BP at 1.6 Å", "BaSi₂O₅ ends, before relaxing and in one cell of its face, in Ba, O₂ at 0.6 Å, Si₂O at 1.8 Å, O₂ at 2.4 Å"], "other_endings": [], "bonding": "shortest distance across 3.31 Å (Ba–P, the film's atom first); contacts within 1.17 times their covalent radii and 0.7 Å of both atoms' shortest: Ba–P 4.1 per nm² at 3.31–3.56 Å", "structure": {"cell_A": [[0.0, 4.527, 0.0], [-16.005, 0.0, 0.0], [0.0, 0.0, 56.0]], "symbols": "B P B P B P B P B P B P B P B P B P B P B P B P B P B P B P B P B P B P B P B P B P B P B P B P B P B P B P B P B P B P B P B P B P B P B P B P B P B P B P B P B P B P B P B P B P B P B P B P B P B P B P B P B P B P B P B P B P B P B P B P B P B P B P B P B P B P B P B P B P B P Ba O O O Si Si O O O O Si Si O O O Ba Ba O O O Si Si O O O O Si Si O O O Ba Ba O O O Si Si O O O O Si Si O O O Ba Ba O O O Si Si O O O O Si Si O O O Ba Ba O O O Si Si O O O O Si Si O O O Ba Ba O O O Si Si O O O O Si Si O O O Ba", "substrate_atoms": 140, "positions_from_the_learned_potential_A": [[-11.2, 2.03, 7.29], [-12.8, 1.09, 6.82], [-12.8, 0.0, 8.54], [-11.2, 3.43, 8.56], [-11.2, 2.26, 10.17], [-12.8, 1.13, 10.16], [-12.8, 0.0, 11.77], [-11.2, 3.4, 11.77], [-11.2, 2.26, 13.37], [-12.8, 1.13, 13.37], [-12.8, 0.0, 14.97], [-11.2, 3.4, 14.97], [-11.2, 2.26, 16.57], [-12.8, 1.13, 16.57], [-12.8, 0.0, 18.17], [-11.2, 3.4, 18.17], [-11.2, 2.26, 19.77], [-12.8, 1.13, 19.77], [-12.8, 0.0, 21.37], [-11.2, 3.4, 21.37], [-11.21, 2.27, 22.97], [-12.81, 1.14, 22.97], [-12.81, 0.0, 24.56], [-11.21, 3.4, 24.57], [-11.21, 2.28, 26.2], [-12.81, 1.16, 26.18], [-12.8, 4.3, 27.47], [-11.2, 3.36, 27.92], [-8.0, 2.03, 7.29], [-9.6, 1.09, 6.82], [-9.6, 0.0, 8.54], [-8.0, 3.43, 8.56], [-8.0, 2.26, 10.17], [-9.6, 1.13, 10.16], [-9.6, 0.0, 11.77], [-8.0, 3.4, 11.77], [-8.0, 2.26, 13.37], [-9.6, 1.13, 13.37], [-9.6, 0.0, 14.97], [-8.0, 3.4, 14.97], [-8.0, 2.26, 16.57], [-9.6, 1.13, 16.57], [-9.6, 0.0, 18.17], [-8.0, 3.4, 18.17], [-8.0, 2.26, 19.77], [-9.6, 1.13, 19.77], [-9.6, 0.0, 21.37], [-8.0, 3.4, 21.37], [-8.0, 2.26, 22.97], [-9.61, 1.14, 22.97], [-9.61, 4.53, 24.56], [-8.01, 3.4, 24.56], [-8.01, 2.26, 26.17], [-9.61, 1.17, 26.17], [-9.62, 4.31, 27.45], [-8.01, 3.38, 27.84], [-4.8, 2.03, 7.29], [-6.4, 1.09, 6.82], [-6.4, 0.0, 8.54], [-4.8, 3.43, 8.56], [-4.8, 2.26, 10.17], [-6.4, 1.13, 10.16], [-6.4, 0.0, 11.77], [-4.8, 3.4, 11.77], [-4.8, 2.26, 13.37], [-6.4, 1.13, 13.37], [-6.4, 0.0, 14.97], [-4.8, 3.4, 14.97], [-4.8, 2.26, 16.57], [-6.4, 1.13, 16.57], [-6.4, 0.0, 18.17], [-4.8, 3.4, 18.17], [-4.8, 2.26, 19.77], [-6.4, 1.13, 19.77], [-6.4, 0.0, 21.37], [-4.8, 3.4, 21.37], [-4.8, 2.27, 22.97], [-6.4, 1.14, 22.97], [-6.4, 4.53, 24.56], [-4.8, 3.39, 24.58], [-4.8, 2.28, 26.2], [-6.4, 1.17, 26.17], [-6.39, 4.31, 27.45], [-4.81, 3.36, 27.92], [-1.6, 2.03, 7.29], [-3.2, 1.09, 6.82], [-3.2, 0.0, 8.54], [-1.6, 3.43, 8.56], [-1.6, 2.26, 10.17], [-3.2, 1.13, 10.16], [-3.2, 0.0, 11.77], [-1.6, 3.4, 11.77], [-1.6, 2.26, 13.37], [-3.2, 1.13, 13.37], [-3.2, 0.0, 14.97], [-1.6, 3.4, 14.97], [-1.6, 2.26, 16.57], [-3.2, 1.13, 16.57], [-3.2, 0.0, 18.17], [-1.6, 3.4, 18.17], [-1.6, 2.26, 19.77], [-3.2, 1.13, 19.77], [-3.2, 0.0, 21.37], [-1.6, 3.4, 21.37], [-1.6, 2.27, 22.97], [-3.2, 1.13, 22.97], [-3.2, 0.0, 24.56], [-1.6, 3.39, 24.57], [-1.6, 2.27, 26.19], [-3.2, 1.16, 26.18], [-3.21, 4.3, 27.47], [-1.6, 3.36, 27.9], [-14.4, 2.03, 7.29], [-16.0, 1.09, 6.82], [-16.01, 0.0, 8.54], [-14.4, 3.43, 8.56], [-14.4, 2.26, 10.17], [-16.0, 1.13, 10.16], [0.0, 0.0, 11.77], [-14.4, 3.4, 11.77], [-14.4, 2.26, 13.37], [0.0, 1.13, 13.37], [0.0, 0.0, 14.97], [-14.4, 3.4, 14.97], [-14.4, 2.26, 16.57], [0.0, 1.13, 16.57], [0.0, 0.0, 18.17], [-14.4, 3.4, 18.17], [-14.4, 2.26, 19.77], [0.0, 1.13, 19.77], [0.0, 0.0, 21.37], [-14.4, 3.4, 21.37], [-14.4, 2.26, 22.97], [-0.0, 1.13, 22.97], [-0.0, 4.52, 24.56], [-14.41, 3.39, 24.57], [-14.41, 2.27, 26.19], [-0.0, 1.16, 26.17], [-0.0, 4.29, 27.44], [-14.41, 3.36, 27.9], [-4.04, 4.36, 49.18], [-2.42, 2.32, 48.89], [-5.65, 2.32, 48.88], [-0.03, 1.42, 47.9], [-14.47, 1.78, 47.65], [-1.6, 1.79, 47.65], [-2.4, 0.43, 47.15], [-5.68, 0.42, 47.15], [-1.61, 2.69, 46.27], [-14.46, 2.68, 46.26], [-5.63, 4.01, 45.8], [-2.44, 4.02, 45.81], [-4.03, 3.64, 45.6], [-1.8, 0.08, 44.49], [-14.26, 0.06, 44.47], [-0.04, 2.11, 43.96], [-4.05, 0.2, 42.75], [-2.29, 2.23, 42.22], [-5.83, 2.25, 42.23], [-0.05, 3.24, 41.15], [-14.47, 2.82, 40.91], [-1.63, 2.82, 40.91], [-2.48, 4.14, 40.44], [-5.62, 4.14, 40.44], [-1.62, 1.88, 39.56], [-14.48, 1.87, 39.57], [-5.63, 0.55, 39.1], [-2.47, 0.56, 39.1], [-4.05, 0.98, 38.86], [-1.84, 4.51, 37.77], [-14.29, 4.49, 37.79], [-0.05, 2.47, 37.25], [-4.04, 4.37, 36.05], [-2.28, 2.32, 35.56], [-5.82, 2.3, 35.58], [-0.04, 1.37, 34.5], [-14.46, 1.75, 34.24], [-1.63, 1.75, 34.24], [-2.46, 0.42, 33.77], [-5.62, 0.41, 33.78], [-1.65, 2.69, 32.9], [-14.44, 2.69, 32.91], [-5.6, 4.02, 32.4], [-2.46, 4.04, 32.39], [-4.03, 3.64, 32.18], [-1.67, 0.05, 31.14], [-14.41, 0.04, 31.14], [-0.04, 2.1, 30.8], [-12.04, 4.36, 49.18], [-10.43, 2.32, 48.89], [-13.65, 2.32, 48.88], [-8.04, 1.42, 47.9], [-6.47, 1.78, 47.65], [-9.61, 1.79, 47.65], [-10.4, 0.43, 47.15], [-13.69, 0.42, 47.15], [-9.61, 2.69, 46.27], [-6.46, 2.68, 46.26], [-13.64, 4.01, 45.8], [-10.44, 4.02, 45.81], [-12.04, 3.64, 45.6], [-9.81, 0.08, 44.49], [-6.26, 0.06, 44.47], [-8.05, 2.11, 43.96], [-12.05, 0.2, 42.75], [-10.29, 2.23, 42.22], [-13.84, 2.25, 42.23], [-8.05, 3.24, 41.15], [-6.47, 2.82, 40.91], [-9.63, 2.82, 40.91], [-10.48, 4.14, 40.44], [-13.62, 4.14, 40.44], [-9.62, 1.88, 39.56], [-6.48, 1.87, 39.57], [-13.63, 0.55, 39.1], [-10.47, 0.56, 39.1], [-12.05, 0.98, 38.86], [-9.84, 4.51, 37.77], [-6.28, 4.49, 37.79], [-8.05, 2.47, 37.25], [-12.05, 4.37, 36.05], [-10.27, 2.31, 35.57], [-13.81, 2.32, 35.57], [-8.04, 1.36, 34.48], [-6.44, 1.74, 34.25], [-9.64, 1.74, 34.24], [-10.47, 0.41, 33.78], [-13.63, 0.42, 33.77], [-9.67, 2.68, 32.91], [-6.41, 2.67, 32.91], [-13.62, 4.04, 32.4], [-10.49, 4.03, 32.4], [-12.06, 3.63, 32.19], [-9.7, 0.03, 31.14], [-6.39, 0.02, 31.14], [-8.04, 2.04, 30.87]], "relaxed_positions_A": [[-11.2, 2.03, 7.29], [-12.8, 1.09, 6.82], [-12.8, 0.0, 8.54], [-11.2, 3.43, 8.56], [-11.2, 2.26, 10.17], [-12.8, 1.13, 10.16], [-12.8, 0.0, 11.77], [-11.2, 3.4, 11.77], [-11.2, 2.26, 13.37], [-12.8, 1.13, 13.37], [-12.8, 0.0, 14.97], [-11.2, 3.4, 14.97], [-11.2, 2.26, 16.57], [-12.8, 1.13, 16.57], [-12.8, 0.0, 18.17], [-11.2, 3.4, 18.17], [-11.2, 2.26, 19.77], [-12.8, 1.13, 19.77], [-12.8, 0.0, 21.37], [-11.2, 3.4, 21.37], [-11.2, 2.27, 22.98], [-12.8, 1.14, 22.97], [-12.8, -0.0, 24.57], [-11.21, 3.39, 24.59], [-11.21, 2.27, 26.2], [-12.8, 1.15, 26.2], [-12.8, 4.27, 27.48], [-11.2, 3.33, 27.96], [-8.0, 2.03, 7.29], [-9.6, 1.09, 6.82], [-9.6, 0.0, 8.54], [-8.0, 3.43, 8.56], [-8.0, 2.26, 10.17], [-9.6, 1.13, 10.16], [-9.6, 0.0, 11.77], [-8.0, 3.4, 11.77], [-8.0, 2.26, 13.37], [-9.6, 1.13, 13.37], [-9.6, 0.0, 14.97], [-8.0, 3.4, 14.97], [-8.0, 2.26, 16.57], [-9.6, 1.13, 16.57], [-9.6, 0.0, 18.17], [-8.0, 3.4, 18.17], [-8.0, 2.26, 19.77], [-9.6, 1.13, 19.77], [-9.6, 0.0, 21.37], [-8.0, 3.4, 21.37], [-8.0, 2.27, 22.97], [-9.6, 1.14, 22.97], [-9.61, 4.52, 24.57], [-8.0, 3.4, 24.58], [-8.0, 2.26, 26.17], [-9.61, 1.16, 26.18], [-9.62, 4.29, 27.46], [-8.0, 3.36, 27.87], [-4.8, 2.03, 7.29], [-6.4, 1.09, 6.82], [-6.4, 0.0, 8.54], [-4.8, 3.43, 8.56], [-4.8, 2.26, 10.17], [-6.4, 1.13, 10.16], [-6.4, 0.0, 11.77], [-4.8, 3.4, 11.77], [-4.8, 2.26, 13.37], [-6.4, 1.13, 13.37], [-6.4, 0.0, 14.97], [-4.8, 3.4, 14.97], [-4.8, 2.26, 16.57], [-6.4, 1.13, 16.57], [-6.4, 0.0, 18.17], [-4.8, 3.4, 18.17], [-4.8, 2.26, 19.77], [-6.4, 1.13, 19.77], [-6.4, 0.0, 21.37], [-4.8, 3.4, 21.37], [-4.8, 2.27, 22.98], [-6.4, 1.14, 22.97], [-6.4, 4.52, 24.57], [-4.8, 3.4, 24.59], [-4.8, 2.27, 26.2], [-6.39, 1.16, 26.19], [-6.38, 4.29, 27.46], [-4.81, 3.33, 27.96], [-1.6, 2.03, 7.29], [-3.2, 1.09, 6.82], [-3.2, 0.0, 8.54], [-1.6, 3.43, 8.56], [-1.6, 2.26, 10.17], [-3.2, 1.13, 10.16], [-3.2, 0.0, 11.77], [-1.6, 3.4, 11.77], [-1.6, 2.26, 13.37], [-3.2, 1.13, 13.37], [-3.2, 0.0, 14.97], [-1.6, 3.4, 14.97], [-1.6, 2.26, 16.57], [-3.2, 1.13, 16.57], [-3.2, 0.0, 18.17], [-1.6, 3.4, 18.17], [-1.6, 2.26, 19.77], [-3.2, 1.13, 19.77], [-3.2, 0.0, 21.37], [-1.6, 3.4, 21.37], [-1.6, 2.27, 22.97], [-3.2, 1.13, 22.97], [-3.2, -0.0, 24.57], [-1.6, 3.39, 24.58], [-1.6, 2.26, 26.19], [-3.2, 1.15, 26.2], [-3.21, 4.28, 27.48], [-1.6, 3.33, 27.92], [-14.4, 2.03, 7.29], [-16.0, 1.09, 6.82], [-16.01, 0.0, 8.54], [-14.4, 3.43, 8.56], [-14.4, 2.26, 10.17], [-16.0, 1.13, 10.16], [0.0, 0.0, 11.77], [-14.4, 3.4, 11.77], [-14.4, 2.26, 13.37], [0.0, 1.13, 13.37], [0.0, 0.0, 14.97], [-14.4, 3.4, 14.97], [-14.4, 2.26, 16.57], [0.0, 1.13, 16.57], [0.0, 0.0, 18.17], [-14.4, 3.4, 18.17], [-14.4, 2.26, 19.77], [0.0, 1.13, 19.77], [0.0, 0.0, 21.37], [-14.4, 3.4, 21.37], [-14.4, 2.27, 22.97], [-0.0, 1.13, 22.97], [0.0, 4.52, 24.56], [-14.4, 3.39, 24.58], [-14.41, 2.26, 26.19], [-0.0, 1.16, 26.18], [-0.0, 4.27, 27.44], [-14.41, 3.33, 27.92], [-4.03, 4.34, 49.16], [-2.42, 2.3, 48.88], [-5.64, 2.3, 48.87], [-0.03, 1.4, 47.88], [-14.47, 1.77, 47.63], [-1.6, 1.77, 47.64], [-2.39, 0.41, 47.14], [-5.68, 0.4, 47.13], [-1.6, 2.67, 46.26], [-14.46, 2.66, 46.25], [-5.63, 4.0, 45.79], [-2.43, 4.0, 45.79], [-4.03, 3.62, 45.58], [-1.8, 0.06, 44.47], [-14.25, 0.04, 44.46], [-0.04, 2.09, 43.94], [-4.04, 0.18, 42.74], [-2.28, 2.21, 42.2], [-5.83, 2.23, 42.22], [-0.04, 3.22, 41.14], [-14.47, 2.8, 40.89], [-1.62, 2.8, 40.89], [-2.47, 4.12, 40.42], [-5.62, 4.12, 40.43], [-1.62, 1.86, 39.55], [-14.48, 1.85, 39.55], [-5.63, 0.54, 39.09], [-2.47, 0.54, 39.08], [-4.05, 0.96, 38.84], [-1.83, 4.49, 37.76], [-14.28, 4.47, 37.77], [-0.04, 2.45, 37.24], [-4.04, 4.35, 36.04], [-2.27, 2.31, 35.52], [-5.82, 2.29, 35.53], [-0.04, 1.34, 34.42], [-14.45, 1.74, 34.2], [-1.63, 1.74, 34.2], [-2.47, 0.42, 33.72], [-5.61, 0.39, 33.72], [-1.65, 2.69, 32.86], [-14.43, 2.68, 32.86], [-5.59, 4.0, 32.35], [-2.47, 4.03, 32.35], [-4.03, 3.61, 32.11], [-1.68, 0.04, 31.09], [-14.41, 0.04, 31.1], [-0.04, 2.06, 30.82], [-12.04, 4.34, 49.16], [-10.42, 2.3, 48.88], [-13.65, 2.3, 48.87], [-8.03, 1.4, 47.88], [-6.46, 1.77, 47.63], [-9.6, 1.77, 47.64], [-10.39, 0.41, 47.14], [-13.68, 0.4, 47.13], [-9.6, 2.67, 46.26], [-6.46, 2.66, 46.25], [-13.63, 4.0, 45.79], [-10.44, 4.0, 45.79], [-12.03, 3.62, 45.58], [-9.8, 0.06, 44.47], [-6.25, 0.04, 44.46], [-8.04, 2.09, 43.94], [-12.04, 0.18, 42.74], [-10.28, 2.21, 42.2], [-13.83, 2.23, 42.22], [-8.05, 3.22, 41.14], [-6.47, 2.8, 40.89], [-9.63, 2.8, 40.89], [-10.48, 4.12, 40.42], [-13.62, 4.12, 40.43], [-9.62, 1.86, 39.55], [-6.48, 1.85, 39.55], [-13.63, 0.54, 39.09], [-10.47, 0.54, 39.08], [-12.05, 0.96, 38.84], [-9.83, 4.49, 37.76], [-6.28, 4.47, 37.77], [-8.04, 2.45, 37.24], [-12.04, 4.35, 36.04], [-10.27, 2.29, 35.53], [-13.82, 2.31, 35.53], [-8.04, 1.33, 34.4], [-6.44, 1.72, 34.2], [-9.64, 1.72, 34.2], [-10.48, 0.39, 33.72], [-13.62, 0.42, 33.72], [-9.68, 2.66, 32.86], [-6.4, 2.66, 32.86], [-13.62, 4.03, 32.35], [-10.49, 4.01, 32.35], [-12.06, 3.61, 32.11], [-9.69, 0.01, 31.09], [-6.39, 0.01, 31.09], [-8.04, 1.99, 30.88]], "largest_force_eV_per_A": 0.079}, "run_times": ["structure search with the learned potential PET-MAD and D3 (236 atoms): 1,629 s on 16 vCPUs (AMD EPYC).", "r²SCAN+rVV10 potentials and edges of a bulk crystal in our DFT code, 2 runs (2 to 32 atoms): 6 to 9 s each on 16 vCPUs (AMD EPYC, Intel Xeon).", "HSE06 band edges of a bulk crystal in our DFT code (2 atoms): 7 s on 16 vCPUs (Intel Xeon).", "HSE06 band edges of a bulk crystal in our DFT code (32 atoms): 20 s on 60 vCPUs (Intel Xeon).", "r²SCAN+rVV10 relaxation of a slab in our DFT code, 3 runs (96 to 236 atoms): 140 to 663 s each on 16 vCPUs (AMD EPYC, Intel Xeon).", "r²SCAN+rVV10 single point of a slab in our DFT code, 3 runs (96 to 236 atoms): 57 to 293 s each on 16 vCPUs (AMD EPYC, Intel Xeon)."]}